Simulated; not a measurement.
{"property": "how strain changes a point defect's energies", "host": "wurtzite ZnO", "formula": "ZnO", "defect": "Al on a site of Zn", "symbol": "Al_Zn", "method": "Plane-wave PAW DFT, in a supercell of 140 sites with one k-point away from Γ, Gaussian smearing of 0.01 eV and no symmetry, at 0 K and without vibrations, dispersion or spin–orbit coupling. Each charge starts from its own lowest site, structure and spin, which a search of many sites, rebonded shapes and random moves had found in r²SCAN and HSE06, without strain and with an older build. HSE06 relaxed the atoms to 0.005 eV/Å without strain, and to 0.01 at each strain of the series. DD-r²SCAN and r²SCAN each moved the atoms again, without strain. Each method has its own lattice and elastic constants, and its cutoff's middle is 510 eV in HSE06, 570 eV in DD-r²SCAN and 570 eV in r²SCAN. DD-r²SCAN is a dielectric-dependent global hybrid on r²SCAN, whose 23.1% of exact exchange is the inverse of r²SCAN's optical permittivity. Each relaxed cell was searched for lower electronic states. A strained one starts from the unstrained structure and magnetic order, so another form may come lower under strain. Dipoles come from the stress less the perfect supercell's, averaged over the defect's own symmetry. Charged formation energies have Kumagai and Oba's correction, with r²SCAN's static permittivity and its slope in the strain. Their dipoles take the band edge's own slope, in place of the program's estimated offset.", "known_error": "Against measurements, and as a share of their mean size, HSE06 missed the volumes of 12 dopants in Si, Ge, GaAs and diamond by 20% on average, the pressure shifts of 16 levels in Si, Ge, GaAs and InP by 19%, and the traceless dipoles of 6 defects in Si and diamond by 26%, with every clear sign right. Most of those levels' shifts are largely the band's own. No other host was checked, and so no oxide or nitride.", "definitions": "Strain and stress are positive in tension. The conventional cell's a lies along x and its b in the plane of x and y, and tensors are listed as xx, yy, zz, yz, xz and xy. The elastic dipole is minus the formation energy's slope in the strain, with the atoms' chemical potentials fixed. The relaxation volume is that energy's slope in the pressure, where 1 Å³ is 6.24 meV/GPa. It's the crystal's change of volume at a fixed number of sites. An atom's listed neighbours are only its nearest, and may leave out bonds that are over about a tenth longer. A charged defect's values depend on where its electrons go, and have the Fermi level tied to the valence band's top unless they name the conduction band. Where a strain splits either edge, dipoles and slopes take its mean, while the series takes the highest valence state and the lowest conduction one. Under biaxial strain the crystal is a film on the named plane with a free face, and under uniaxial stress a bar along the named direction with free sides, both by linear elasticity. The values hold only for the printed form and its copies under the host's symmetry. Any form on an unlike site or along an unlike bond (basal instead of along c, or the reverse) wasn't strained, though it can lie close in energy and have slopes of the other sign.", "notes": [], "host_crystal": {"space_group": "P6_3mc", "a_b_c_Å": {"HSE06": [3.249, 3.249, 5.221], "DD-r²SCAN": [3.226, 3.226, 5.176], "r²SCAN": [3.236, 3.236, 5.211]}, "volume_per_atom_Å3": {"HSE06": 11.94, "DD-r²SCAN": 11.66, "r²SCAN": 11.81}, "bulk_modulus_GPa": {"HSE06": 145, "DD-r²SCAN": 158, "r²SCAN": 150}, "elastic_constants_in_HSE06_GPa": {"C11": 213, "C12": 121, "C13": 105, "C33": 219, "C44": 43, "C66": 46}, "band_gap_eV": {"HSE06": 2.52, "DD-r²SCAN": 3.41, "r²SCAN": 1.26}, "gap_under_pressure_meV_per_GPa": {"HSE06": 16.1, "DD-r²SCAN": 15.4, "r²SCAN": 10.3}, "dipole_to_add_per_unit_charge_for_the_conduction_band_in_HSE06_eV": [1.6, 1.6, 3.6, 0.0, 0.0, 0.0]}, "states": [{"charge": 1, "net_spin_μB": 0, "structure_in_HSE06": {"point_group_within_0.1_Å": "3m", "in_words": "One Al has 4 O at 1.79 to 1.80 Å, and lies on a site of Zn, which in the perfect crystal has 4 neighbours at a mean 1.98 Å.", "nearest_atoms_Å": ["Al 0.00 0.00 0.00", "O 0.00 1.70 -0.57", "O 0.00 0.00 1.80", "O 1.47 -0.85 -0.57", "O -1.47 -0.85 -0.57"]}, "Bader_charges_and_volumes_in_HSE06": "Al +2.55 e and 3.6 Å³; the perfect host's O -1.31 e and 13.4 Å³; the perfect host's Zn +1.31 e and 10.4 Å³", "elastic_dipole_eV": {"HSE06": [-1.7, -1.7, -2.7, 0.0, 0.0, 0.0], "DD-r²SCAN": [-1.7, -1.7, -2.6, 0.0, 0.0, 0.0], "r²SCAN": [-1.1, -1.1, -2.0, 0.0, 0.0, 0.0]}, "relaxation_volume_Å3": {"HSE06": -2.3, "DD-r²SCAN": -2.1, "r²SCAN": -1.5}, "relaxation_volume_with_the_Fermi_level_at_the_conduction_band_Å3": {"HSE06": 0.3, "DD-r²SCAN": 0.4, "r²SCAN": 0.1}, "slopes_of_the_formation_energy": {"meV_per_%_of_biaxial_strain": {"(0 0 1)": {"HSE06": 9, "DD-r²SCAN": 7, "r²SCAN": 2}}, "meV_per_%_of_strain_under_uniaxial_stress": {"[1 0 0]": {"HSE06": 2, "DD-r²SCAN": 2, "r²SCAN": 1}}}}], "agreement_of_the_methods": "Each of the defect's volumes and slopes has 3 methods. Of the 2 that aren't close to zero, they agree on every sign, and their range is a median 54% of the largest size.", "series_in_HSE06": {"hydrostatic_pressure": {"volume_change_%": [-1.5, 0.0, 1.5], "pressure_GPa": [2.25, 0.0, -2.1], "band_gap_eV": [2.559, 2.524, 2.489], "charge_+1": {"change_in_formation_energy_meV": [-33, 0, 30], "the_same_at_the_conduction_band_meV": [2, 0, -5], "mean_distance_from_Al_to_its_4_nearest_O_Å": [1.786, 1.793, 1.799]}}, "biaxial_strain_on_(0 0 1)": {"strain_%": [-2.0, -1.0, 0.0, 1.0, 2.0], "stress_GPa": [-4.88, -2.39, 0.0, 2.27, 4.43], "volume_change_per_unit_strain": 1.04, "band_gap_eV": [2.508, 2.519, 2.524, 2.523, 2.516], "rise_of_the_valence_top_beyond_its_mean_slope_meV": [2, 1, 0, 1, 3], "charge_+1": {"change_in_formation_energy_meV": [-14, -8, 0, 8, 17], "the_same_at_the_conduction_band_meV": [-30, -13, 0, 7, 9], "mean_distance_from_Al_to_its_4_nearest_O_Å": [1.783, 1.788, 1.793, 1.798, 1.803]}}, "uniaxial_stress_along_[1 0 0]": {"strain_%": [-1.0, 0.0, 1.0], "stress_GPa": [-1.33, 0.0, 1.3], "volume_change_per_unit_strain": 0.29, "band_gap_eV": [2.506, 2.524, 2.507], "rise_of_the_valence_top_beyond_its_mean_slope_meV": [17, 0, 16], "charge_+1": {"change_in_formation_energy_meV": [15, 0, 19], "the_same_at_the_conduction_band_meV": [-3, 0, 2], "mean_distance_from_Al_to_its_4_nearest_O_Å": [1.792, 1.793, 1.794]}}}, "run_times": ["HSE06 relaxation and search for lower states of the perfect supercell, in the DFT code (140 atoms): 24 s on one H200.", "HSE06 relaxation and search for lower states, in the DFT code (140 atoms): 24 s on one H200.", "HSE06 relaxations and searches for lower states under strain of the perfect supercell, in the DFT code (140 atoms): 40 s on one H100.", "HSE06 relaxations and searches for lower states under strain of the perfect supercell, in the DFT code, 2 runs (140 atoms): 40 to 72 s each on one H200.", "HSE06 relaxations and searches for lower states under strain, in the DFT code (140 atoms): 130 s on one H200.", "DD-r²SCAN relaxation and search for lower states of the perfect supercell, in the DFT code (140 atoms): 31 s on one H200.", "DD-r²SCAN relaxation and search for lower states, in the DFT code (140 atoms): 31 s on one H200.", "r²SCAN relaxation and search for lower states of the perfect supercell, in the DFT code (140 atoms): 112 s on 8 vCPUs (AMD EPYC).", "r²SCAN relaxation and search for lower states, in the DFT code (140 atoms): 261 s on 8 vCPUs (Intel Xeon)."]}